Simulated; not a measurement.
{"material": "I4/mmm TiAl₃(001) on P6₃mc PbI₂(0001) [4H polytype]", "family": "metals on semiconductors and insulators", "design": {"substrate": "PbI2", "film": "TiAl3", "fit": 1}, "method": "One abrupt interface between two stoichiometric slabs in vacuum, at 0 K, with the film strained to the substrate. Indices are on the axes of each space group's standard setting. Each crystal was relaxed beforehand in r²SCAN+rVV10 in VASP. The learned potential PET-MAD ranked its faces and endings, and with D3 chose the arrangement, and but for magnetic metals and some other magnets set the film's thinning and inner displacements and each slab's far face, which DFT holds as they are. r²SCAN+rVV10 in our DFT code (PAW, 480 eV, dipole correction) relaxed up to 6 Å on each side of the interface, and the same atoms of each slab alone, for up to three pairs of endings. The values are those of the pair with the highest work of separation less the cost of its two cuts, which is the potential's less what the bare slabs gain in DFT. Band edges are those of the unstrained bulk crystals in HSE06, plus any spin–orbit shift from r²SCAN in VASP, lined up by the atoms' potentials in each slab's middle, and followed to the interface along any field there.", "check_against_measurements": {"summary": "The barriers were compared with published measurements on 249 pairs, whatever face was measured and with a pair's two barriers related by its measured gap, and were 0.45 eV off for electrons and 0.53 for holes (root mean square), with the largest misses on wide gaps. Their differences between two substrates under one metal beat predicting none, though for electrons only narrowly without the gaps of over 5 eV, but those between two metals on one substrate didn't: they were 0.44 eV off against 0.38, though 70% of those measured at 0.2 eV or more had the right sign. The works were compared with those of 62 pairs, mostly from liquid drops on ceramics or glass and then raised by 28% (the median by which the solid metals' calculated surface energies exceed their liquids' measured surface tensions), and were 0.76 J/m² too high on average, most of all on nitrides, SiC and diamond, and their differences were worse than predicting none (1.04 against 0.54 J/m²). The dipole is unchecked. Where two metals' barriers were calculated to differ by 0.65 eV or more, the measured difference was typically a third of that, so a ranking of metals is the calculation's, and may not hold in real contacts. The 25 electron barriers that were calculated at 0.6 eV or less, with 1.5 eV or more for holes, were 0.5 eV too low on average. About a fifth of the library was added after this comparison: most of its magnets, ordered alloys and semimetals, every crystal of over 24 atoms, and those with Pr, Nd or a noble gas. Eleven electron barriers with those metals, seven of them Cr's, were then 0.77 eV off, or 0.43 without Cr on BN, which was 2.2 eV too low. Three more were stopped unfinished.", "properties": {"electron barrier": {"bar": "missed, with an error in a change of substrate of 0.63 eV, against a bar of 0.40 and 1.31 for predicting no change", "least_change_taken_as_resolved": "0.65 eV"}, "hole barrier": {"bar": "missed, with an error in a change of substrate of 0.80 eV, against a bar of 0.40 and 1.71 for predicting no change", "least_change_taken_as_resolved": "0.8 eV"}}, "failed": {"a barrier's change between two metals on one substrate": "an error of 0.44 eV, against a bar of 0.40 and 0.38 for predicting no change", "work of separation": "an error in a change of 1.04 J/m², against a bar of 0.45 and 0.54 for predicting no change"}}, "warnings": ["Nothing tests how far the two crystals would react in time, or whether this interface could be grown. Other faces, endings or oxygen contents can give very different values."], "caution": "Some of these results are doubtful; see the notes after them.", "substrate": {"formula": "PbI2", "space_group": "P6_3mc", "lattice_lengths_A": [4.57, 4.57, 14.122], "face": "(0001)", "cells_in_the_ending": 1, "outer_planes_before_relaxing": "I, Pb at 1.9 Å", "on_the_relaxed_bare_face": "each element's outermost atom lies at a depth of 0.0 Å for I and 1.9 Å for Pb", "r2scan_rvv10_gap_without_spin_orbit_coupling_eV": 2.59, "spin_orbit_coupling_included": true, "bare_ionisation_energy_eV": 6.47}, "film": {"formula": "TiAl3", "space_group": "I4/mmm", "lattice_lengths_A": [3.816, 3.816, 8.548], "face": "(001)", "cells_in_the_ending": 1, "outer_planes_before_relaxing": "TiAl, Al₂ at 2.1 Å", "on_the_relaxed_bare_face": "each element's outermost atom lies at a depth of 0.0 Å for Al and 0.1 Å for Ti", "note": "The lattice lengths are the unstrained crystal's, and the bare levels the strained film's.", "bare_work_function_eV": 4.28}, "fit": "6 cells of TiAl₃(001) on 5 of PbI₂(0001), with [010] along [1-100], in 90.4 Å² and 132 atoms; the film is strained by +3.7% and −0.2% in the plane and −0.6% along its normal", "values": {"hole_barrier_eV": 2.18, "work_of_separation_J_per_m2": 0.61, "shortest_distance_across_A": 2.86, "interface_dipole_eV": -0.01}, "standard_errors": {}, "definitions": {"hole_barrier_eV": "The Fermi level less the substrate's valence edge.", "work_of_separation_J_per_m2": "The energy to part the interface into two relaxed slabs, with the film still strained.", "shortest_distance_across_A": "The shortest distance between an atom of the substrate and one of the film.", "interface_dipole_eV": "How far joining raises the film's levels against the substrate's, from where a common vacuum level puts them."}, "search": ["the learned potential PET-MAD, with D3's dispersion, relaxed 32 placings of 2 pairs of endings, and has a work of separation of 0.70 J/m² for this one", "PbI₂ ends, before relaxing and in one cell of its face, in I, Pb at 1.9 Å", "TiAl₃ ends, before relaxing and in one cell of its face, in TiAl, Al₂ at 2.1 Å", "this PbI₂ is the 4H polytype, with four planes of anions to a repeat"], "bonding": "shortest distance across 2.86 Å (Ti–I, the film's atom first); contacts within 1.17 times their covalent radii and 0.7 Å of both atoms' shortest: Ti–I 6.6 per nm² at 2.86–2.92 Å", "structure": {"cell_A": [[0.0, 7.915, 0.0], [-11.424, -3.957, 0.0], [0.0, 0.0, 51.84]], "symbols": "I Pb I I Pb I I Pb I I Pb I I Pb I I Pb I I Pb I I Pb I I Pb I I Pb I I Pb I I Pb I I Pb I I Pb I I Pb I I Pb I I Pb I I Pb I I Pb I I Pb I Al Al Ti Al Al Al Ti Al Al Al Ti Al Al Al Ti Al Al Al Ti Al Al Al Ti Al Al Al Ti Al Al Al Ti Al Al Al Ti Al Al Al Ti Al Al Al Ti Al Al Al Ti Al Al Al Ti Al Al Al Ti Al Al Al Ti Al Al Al Ti Al Al Al Ti Al Al Al Ti Al", "substrate_atoms": 60, "positions_from_the_learned_potential_A": [[-9.14, 2.63, 6.68], [-6.86, 1.31, 8.57], [-9.14, -0.0, 10.44], [-6.85, 1.32, 13.77], [-9.14, 2.64, 15.66], [-9.14, 0.0, 17.54], [-9.14, 2.64, 20.83], [-6.85, 1.32, 22.72], [-9.14, 0.0, 24.6], [-6.83, 1.37, 28.1], [-9.74, 2.85, 29.68], [-9.36, -0.01, 31.75], [-4.57, 2.63, 6.68], [-2.29, 1.31, 8.57], [-4.57, -0.0, 10.44], [-2.28, 1.32, 13.77], [-4.57, 2.64, 15.66], [-4.57, 0.0, 17.54], [-4.57, 2.64, 20.83], [-2.28, 1.32, 22.72], [-4.57, 0.0, 24.6], [-2.41, 1.34, 27.8], [-4.59, 2.73, 29.85], [-4.71, 0.03, 31.9], [-6.86, -1.32, 6.68], [-4.57, 5.27, 8.57], [-6.86, 3.95, 10.44], [-4.57, 5.28, 13.77], [-6.85, -1.32, 15.66], [-6.85, 3.96, 17.54], [-6.85, -1.32, 20.83], [-4.57, 5.28, 22.72], [-6.85, 3.96, 24.6], [-4.59, 5.32, 28.1], [-6.83, -1.23, 29.85], [-6.73, 3.97, 31.89], [-0.0, 2.63, 6.68], [-9.14, -2.64, 8.57], [-0.0, 7.91, 10.44], [-9.14, -2.64, 13.77], [-11.42, -1.32, 15.66], [0.0, 0.0, 17.54], [-11.42, -1.32, 20.83], [-9.14, -2.64, 22.72], [0.0, 0.0, 24.6], [-9.03, -2.61, 27.82], [-0.02, 2.07, 29.69], [-0.01, 0.09, 32.52], [-2.29, 6.59, 6.68], [-0.0, 5.27, 8.57], [-2.29, 3.95, 10.44], [-11.42, 1.32, 13.77], [-2.28, 6.6, 15.66], [-2.28, 3.96, 17.54], [-2.28, 6.6, 20.83], [-11.42, 1.32, 22.72], [-2.28, 3.96, 24.6], [-0.01, 5.11, 27.8], [-1.72, 6.81, 29.69], [-2.08, 3.96, 31.75], [-3.82, 0.04, 45.16], [-5.72, -1.94, 45.16], [-5.72, 0.04, 43.15], [-3.82, 5.98, 43.07], [-5.72, -1.94, 41.0], [-3.82, 0.04, 41.02], [-3.83, 5.97, 38.9], [-5.72, 0.04, 38.89], [-3.82, 0.04, 36.76], [-5.72, -1.94, 36.77], [-1.91, 3.99, 34.62], [-3.81, 5.94, 34.72], [-3.82, 4.0, 45.16], [-5.72, 2.02, 45.16], [-5.72, 3.99, 43.15], [-3.82, 2.02, 43.07], [-5.72, 2.02, 41.0], [-3.82, 4.0, 41.02], [-3.83, 2.02, 38.9], [-5.73, 4.0, 38.89], [-3.83, 4.0, 36.75], [-5.73, 2.02, 36.77], [-1.88, 0.04, 34.69], [-3.82, 2.04, 34.73], [-7.63, 0.04, 45.16], [-9.53, -1.94, 45.16], [-9.53, 0.04, 43.15], [-7.63, -1.94, 43.07], [-9.53, -1.94, 41.0], [-7.63, 0.04, 41.02], [-7.62, -1.94, 38.9], [-9.52, 0.04, 38.91], [-7.62, 0.04, 36.75], [-9.51, -1.94, 36.8], [-5.78, 3.99, 34.63], [-7.63, -1.92, 34.73], [-7.63, 4.0, 45.16], [-9.53, 2.02, 45.16], [-9.53, 3.99, 43.15], [-7.63, 2.02, 43.07], [-9.53, 2.02, 41.0], [-7.63, 4.0, 41.02], [-7.62, 2.02, 38.9], [-9.53, 4.0, 38.9], [-7.63, 3.99, 36.76], [-9.52, 2.01, 36.79], [-5.67, 0.04, 34.63], [-7.64, 1.98, 34.72], [-0.01, 4.0, 45.16], [-1.92, 2.02, 45.16], [-1.92, 3.99, 43.15], [-0.01, 2.02, 43.07], [-1.92, 2.02, 41.0], [-0.01, 4.0, 41.02], [-0.01, 2.02, 38.9], [-1.93, 4.0, 38.91], [-0.01, 4.0, 36.81], [-1.94, 2.02, 36.8], [-9.57, 4.0, 34.69], [-0.01, 2.08, 34.84], [-0.01, 0.04, 45.16], [-1.92, 5.98, 45.16], [-1.92, 0.04, 43.15], [-0.01, 5.98, 43.07], [-1.92, 5.97, 41.0], [-0.01, 0.04, 41.02], [-0.01, 5.97, 38.9], [-1.92, 0.04, 38.9], [-0.01, 0.04, 36.78], [-1.93, 5.97, 36.79], [-9.54, 0.03, 34.62], [-0.01, 5.9, 34.81]], "relaxed_positions_A": [[-9.14, 2.63, 6.68], [-6.86, 1.31, 8.57], [-9.14, -0.0, 10.44], [-6.85, 1.32, 13.77], [-9.14, 2.64, 15.66], [-9.14, 0.0, 17.54], [-9.14, 2.64, 20.83], [-6.85, 1.32, 22.72], [-9.14, 0.0, 24.6], [-6.78, 1.33, 28.05], [-9.74, 2.87, 29.65], [-9.37, 0.0, 31.73], [-4.57, 2.63, 6.68], [-2.29, 1.31, 8.57], [-4.57, -0.0, 10.44], [-2.28, 1.32, 13.77], [-4.57, 2.64, 15.66], [-4.57, 0.0, 17.54], [-4.57, 2.64, 20.83], [-2.28, 1.32, 22.72], [-4.57, 0.0, 24.6], [-2.42, 1.36, 27.79], [-4.6, 2.73, 29.86], [-4.68, 0.01, 31.88], [-6.86, -1.32, 6.68], [-4.57, 5.27, 8.57], [-6.86, 3.95, 10.44], [-4.57, 5.28, 13.77], [-6.85, -1.32, 15.66], [-6.85, 3.96, 17.54], [-6.85, -1.32, 20.83], [-4.57, 5.28, 22.72], [-6.85, 3.96, 24.6], [-4.67, 5.28, 28.04], [-6.83, -1.22, 29.86], [-6.76, 3.97, 31.88], [-0.0, 2.63, 6.68], [-9.14, -2.64, 8.57], [-0.0, 7.91, 10.44], [-9.14, -2.64, 13.77], [-11.42, -1.32, 15.66], [0.0, 0.0, 17.54], [-11.42, -1.32, 20.83], [-9.14, -2.64, 22.72], [0.0, 0.0, 24.6], [-9.02, -2.6, 27.8], [-0.01, 2.05, 29.66], [-0.01, 0.07, 32.53], [-2.29, 6.59, 6.68], [-0.0, 5.27, 8.57], [-2.29, 3.95, 10.44], [-11.42, 1.32, 13.77], [-2.28, 6.6, 15.66], [-2.28, 3.96, 17.54], [-2.28, 6.6, 20.83], [-11.42, 1.32, 22.72], [-2.28, 3.96, 24.6], [-0.01, 5.17, 27.74], [-1.71, 6.83, 29.64], [-2.07, 3.97, 31.73], [-3.82, 0.04, 45.17], [-5.72, -1.94, 45.17], [-5.72, 0.04, 43.16], [-3.82, 5.97, 43.09], [-5.72, -1.94, 41.01], [-3.82, 0.04, 41.03], [-3.83, 5.97, 38.91], [-5.72, 0.04, 38.91], [-3.82, 0.04, 36.79], [-5.73, -1.94, 36.79], [-1.93, 3.99, 34.59], [-3.82, 5.94, 34.78], [-3.82, 4.0, 45.17], [-5.72, 2.02, 45.17], [-5.72, 3.99, 43.16], [-3.82, 2.02, 43.09], [-5.72, 2.02, 41.01], [-3.82, 4.0, 41.03], [-3.83, 2.02, 38.91], [-5.73, 4.0, 38.91], [-3.83, 3.99, 36.79], [-5.72, 2.02, 36.79], [-1.9, 0.04, 34.69], [-3.82, 2.04, 34.78], [-7.63, 0.04, 45.17], [-9.53, -1.94, 45.17], [-9.53, 0.04, 43.16], [-7.63, -1.94, 43.09], [-9.53, -1.94, 41.01], [-7.63, 0.04, 41.03], [-7.62, -1.94, 38.91], [-9.53, 0.04, 38.92], [-7.62, 0.04, 36.78], [-9.52, -1.95, 36.81], [-5.77, 3.99, 34.62], [-7.63, -1.92, 34.79], [-7.63, 4.0, 45.17], [-9.53, 2.02, 45.17], [-9.53, 3.99, 43.16], [-7.63, 2.02, 43.09], [-9.53, 2.02, 41.01], [-7.63, 4.0, 41.03], [-7.62, 2.01, 38.91], [-9.53, 4.0, 38.92], [-7.63, 3.99, 36.79], [-9.52, 2.02, 36.81], [-5.68, 0.04, 34.62], [-7.63, 1.98, 34.77], [-0.01, 4.0, 45.17], [-1.92, 2.02, 45.17], [-1.92, 3.99, 43.16], [-0.01, 2.02, 43.09], [-1.92, 2.02, 41.01], [-0.01, 4.0, 41.03], [-0.01, 2.02, 38.91], [-1.92, 4.0, 38.92], [-0.01, 4.0, 36.82], [-1.93, 2.01, 36.81], [-9.55, 3.99, 34.7], [-0.01, 2.08, 34.86], [-0.01, 0.04, 45.17], [-1.92, 5.97, 45.17], [-1.92, 0.04, 43.16], [-0.01, 5.97, 43.09], [-1.92, 5.97, 41.01], [-0.01, 0.04, 41.03], [-0.01, 5.97, 38.91], [-1.92, 0.04, 38.92], [-0.01, 0.03, 36.81], [-1.93, 5.98, 36.81], [-9.52, 0.03, 34.59], [-0.01, 5.9, 34.84]], "largest_force_eV_per_A": 0.029}, "notes_on_the_results": {"known_limit": "Against measurements of liquid metals on crystals with a gap, this method's works of separation did worse than predicting no change. They are those of ideal, clean faces, and can be many times the measured ones, above all on diamond, SiC and nitrides. "}, "run_times": ["structure search with the learned potential PET-MAD and D3 (132 atoms): 237 s on 16 vCPUs (AMD EPYC).", "r²SCAN+rVV10 potentials and edges of a bulk crystal in our DFT code (6 atoms): 5 s on 16 vCPUs (AMD EPYC).", "HSE06 band edges of a bulk crystal in our DFT code (6 atoms): 16 s on 16 vCPUs (AMD EPYC).", "r²SCAN+rVV10 relaxation of a slab in our DFT code, 5 runs (60 to 132 atoms): 31 to 531 s each on 16 vCPUs (AMD EPYC, Intel Xeon).", "r²SCAN+rVV10 single point of a slab in our DFT code, 5 runs (60 to 132 atoms): 42 to 755 s each on 16 vCPUs (Intel Xeon)."]}